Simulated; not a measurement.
{"material": "R-3m Bi(0001) on P-3m1 HfSe₂(0001)", "family": "metals on semiconductors and insulators", "design": {"substrate": "HfSe2", "film": "Bi", "fit": 1}, "method": "One abrupt interface between two stoichiometric slabs in vacuum, at 0 K, with the film strained to the substrate. Indices are on the axes of each space group's standard setting. Each crystal was relaxed beforehand in r²SCAN+rVV10 in VASP. The learned potential PET-MAD ranked its faces and endings, and with D3 chose the arrangement, and but for magnetic metals and some other magnets set the film's thinning and inner displacements and each slab's far face, which DFT holds as they are. r²SCAN+rVV10 in our DFT code (PAW, 480 eV, dipole correction) relaxed up to 6 Å on each side of the interface, and the same atoms of each slab alone, for up to three pairs of endings. The values are those of the pair with the highest work of separation less the cost of its two cuts, which is the potential's less what the bare slabs gain in DFT. Band edges are those of the unstrained bulk crystals in HSE06, plus any spin–orbit shift from r²SCAN in VASP, lined up by the atoms' potentials in each slab's middle, and followed to the interface along any field there.", "check_against_measurements": {"summary": "The barriers were compared with published measurements on 249 pairs, whatever face was measured and with a pair's two barriers related by its measured gap, and were 0.45 eV off for electrons and 0.53 for holes (root mean square), with the largest misses on wide gaps. Their differences between two substrates under one metal beat predicting none, though for electrons only narrowly without the gaps of over 5 eV, but those between two metals on one substrate didn't: they were 0.44 eV off against 0.38, though 70% of those measured at 0.2 eV or more had the right sign. The works were compared with those of 62 pairs, mostly from liquid drops on ceramics or glass and then raised by 28% (the median by which the solid metals' calculated surface energies exceed their liquids' measured surface tensions), and were 0.76 J/m² too high on average, most of all on nitrides, SiC and diamond, and their differences were worse than predicting none (1.04 against 0.54 J/m²). The dipole is unchecked. Where two metals' barriers were calculated to differ by 0.65 eV or more, the measured difference was typically a third of that, so a ranking of metals is the calculation's, and may not hold in real contacts. The 25 electron barriers that were calculated at 0.6 eV or less, with 1.5 eV or more for holes, were 0.5 eV too low on average. About a fifth of the library was added after this comparison: most of its magnets, ordered alloys and semimetals, every crystal of over 24 atoms, and those with Pr, Nd or a noble gas. Eleven electron barriers with those metals, seven of them Cr's, were then 0.77 eV off, or 0.43 without Cr on BN, which was 2.2 eV too low. Three more were stopped unfinished.", "properties": {"electron barrier": {"bar": "missed, with an error in a change of substrate of 0.63 eV, against a bar of 0.40 and 1.31 for predicting no change", "least_change_taken_as_resolved": "0.65 eV"}, "hole barrier": {"bar": "missed, with an error in a change of substrate of 0.80 eV, against a bar of 0.40 and 1.71 for predicting no change", "least_change_taken_as_resolved": "0.8 eV"}}, "failed": {"a barrier's change between two metals on one substrate": "an error of 0.44 eV, against a bar of 0.40 and 0.38 for predicting no change", "work of separation": "an error in a change of 1.04 J/m², against a bar of 0.45 and 0.54 for predicting no change"}}, "known_limit": "Against measurements of liquid metals on crystals with a gap, this method's works of separation did worse than predicting no change. They are those of ideal, clean faces, and can be many times the measured ones, above all on diamond, SiC and nitrides.", "warnings": ["Nothing tests how far the two crystals would react in time, or whether this interface could be grown. Other faces, endings or oxygen contents can give very different values."], "caution": "Some of these results are doubtful; see the notes after them.", "substrate": {"formula": "HfSe2", "space_group": "P-3m1", "lattice_lengths_A": [3.755, 3.755, 6.19], "face": "(0001)", "cells_in_the_ending": 1, "outer_planes_before_relaxing": "Se, Hf at 1.6 Å", "on_the_relaxed_bare_face": "each element's outermost atom lies at a depth of 0.0 Å for Se and 1.6 Å for Hf", "hse06_gap_eV": 1.0, "r2scan_rvv10_gap_without_spin_orbit_coupling_eV": 0.78, "spin_orbit_coupling_included": true, "bare_ionisation_energy_eV": 5.86, "bare_electron_affinity_eV": 4.86}, "film": {"formula": "Bi", "space_group": "R-3m", "lattice_lengths_A": [4.524, 4.524, 12.052], "face": "(0001)", "cells_in_the_ending": 1, "outer_planes_before_relaxing": "Bi, Bi at 1.6 Å", "note": "The lattice lengths are the unstrained crystal's, and the bare levels the strained film's.", "bare_work_function_eV": 3.83}, "fit": "3 cells of Bi(0001) on 4 of HfSe₂(0001), with [1-100] along [11-20], in 48.8 Å² and 66 atoms; the film is strained by −4.2% and −4.2% in the plane and +6.4% along its normal", "values": {"electron_barrier_eV": 0.2, "hole_barrier_eV": 0.79, "work_of_separation_J_per_m2": 0.33, "shortest_distance_across_A": 3.5, "interface_dipole_eV": -1.24}, "standard_errors": {"electron_barrier_eV": 0.2, "hole_barrier_eV": 0.2, "interface_dipole_eV": 0.2}, "definitions": {"electron_barrier_eV": "The substrate's conduction edge less the Fermi level.", "hole_barrier_eV": "The Fermi level less the substrate's valence edge.", "work_of_separation_J_per_m2": "The energy to part the interface into two relaxed slabs, with the film still strained.", "shortest_distance_across_A": "The shortest distance between an atom of the substrate and one of the film.", "interface_dipole_eV": "How far joining raises the film's levels against the substrate's, from where a common vacuum level puts them.", "standard_errors": "Rough allowances for tied endings, a field in a slab, charge in r²SCAN's bands or a semimetal's gap on the k-mesh. They aren't statistical, and leave out the method's own error."}, "search": ["the learned potential PET-MAD, with D3's dispersion, relaxed 32 placings, and has a work of separation of 0.37 J/m² for this one", "HfSe₂ ends, before relaxing and in one cell of its face, in Se, Hf at 1.6 Å", "Bi ends, before relaxing and in one cell of its face, in Bi, Bi at 1.6 Å"], "other_endings": [], "bonding": "shortest distance across 3.50 Å (Bi–Se, the film's atom first); contacts within 1.17 times their covalent radii and 0.7 Å of both atoms' shortest: none", "structure": {"cell_A": [[7.51, 0.0, 0.0], [-3.755, 6.503, 0.0], [0.0, 0.0, 50.4]], "symbols": "Se Hf Se Se Hf Se Se Hf Se Se Hf Se Se Hf Se Se Hf Se Se Hf Se Se Hf Se Se Hf Se Se Hf Se Se Hf Se Se Hf Se Se Hf Se Se Hf Se Se Hf Se Se Hf Se Bi Bi Bi Bi Bi Bi Bi Bi Bi Bi Bi Bi Bi Bi Bi Bi Bi Bi", "substrate_atoms": 48, "positions_from_the_learned_potential_A": [[1.87, 1.08, 7.52], [3.75, 6.5, 9.07], [-0.0, 2.17, 10.62], [1.88, 1.08, 13.73], [0.0, 0.0, 15.29], [-0.0, 2.17, 16.84], [1.88, 1.08, 19.92], [0.0, 0.0, 21.48], [-0.0, 2.17, 23.03], [1.88, 1.09, 26.12], [7.5, 0.0, 27.66], [0.0, 2.17, 29.25], [-0.0, 4.33, 7.52], [5.63, 3.25, 9.07], [-1.88, 5.42, 10.62], [-0.0, 4.34, 13.73], [-1.88, 3.25, 15.29], [-1.88, 5.42, 16.84], [-0.0, 4.34, 19.92], [-1.88, 3.25, 21.48], [-1.88, 5.42, 23.03], [0.0, 4.34, 26.12], [-1.88, 3.26, 27.66], [-1.88, 5.44, 29.23], [5.63, 1.08, 7.52], [-0.0, 6.5, 9.07], [3.75, 2.17, 10.62], [5.63, 1.08, 13.73], [3.75, 0.0, 15.29], [3.75, 2.17, 16.84], [5.63, 1.08, 19.92], [3.75, 0.0, 21.48], [3.75, 2.17, 23.03], [5.63, 1.09, 26.12], [3.76, 0.0, 27.66], [3.77, 2.17, 29.22], [3.75, 4.33, 7.52], [1.87, 3.25, 9.07], [1.88, 5.42, 10.62], [3.75, 4.34, 13.73], [1.88, 3.25, 15.29], [1.88, 5.42, 16.84], [3.75, 4.34, 19.92], [1.88, 3.25, 21.48], [1.88, 5.42, 23.03], [3.75, 4.34, 26.13], [1.87, 3.25, 27.66], [1.87, 5.41, 29.23], [0.02, 2.14, 42.88], [5.02, 2.14, 41.18], [-1.23, 4.31, 38.49], [0.02, 2.14, 36.81], [-2.47, 6.47, 34.15], [-1.22, 4.31, 32.45], [3.77, 4.3, 42.88], [1.27, 4.3, 41.18], [2.53, 6.47, 38.49], [3.78, 4.3, 36.8], [5.02, 2.15, 34.14], [2.53, 6.49, 32.46], [0.02, 6.47, 42.88], [-2.49, 6.47, 41.18], [2.53, 2.14, 38.49], [0.02, 6.47, 36.8], [1.28, 4.32, 34.15], [2.52, 2.14, 32.46]], "relaxed_positions_A": [[1.87, 1.08, 7.52], [3.75, 6.5, 9.07], [-0.0, 2.17, 10.62], [1.88, 1.08, 13.73], [0.0, 0.0, 15.29], [0.0, 2.17, 16.84], [1.88, 1.08, 19.92], [0.0, 0.0, 21.48], [0.0, 2.17, 23.03], [1.87, 1.09, 26.1], [7.5, 0.01, 27.66], [-0.0, 2.18, 29.25], [-0.0, 4.33, 7.52], [5.63, 3.25, 9.07], [-1.88, 5.42, 10.62], [0.0, 4.34, 13.73], [-1.88, 3.25, 15.29], [-1.88, 5.42, 16.84], [0.0, 4.34, 19.92], [-1.88, 3.25, 21.48], [-1.88, 5.42, 23.03], [0.0, 4.34, 26.1], [-1.87, 3.27, 27.66], [-1.89, 5.45, 29.22], [5.63, 1.08, 7.52], [-0.0, 6.5, 9.07], [3.75, 2.17, 10.62], [5.63, 1.08, 13.73], [3.75, 0.0, 15.29], [3.75, 2.17, 16.84], [5.63, 1.08, 19.92], [3.75, 0.0, 21.48], [3.75, 2.17, 23.03], [5.63, 1.1, 26.11], [3.75, 0.01, 27.65], [3.77, 2.17, 29.22], [3.75, 4.33, 7.52], [1.87, 3.25, 9.07], [1.88, 5.42, 10.62], [3.75, 4.34, 13.73], [1.88, 3.25, 15.29], [1.88, 5.42, 16.84], [3.75, 4.34, 19.92], [1.88, 3.25, 21.48], [1.88, 5.42, 23.03], [3.75, 4.34, 26.11], [1.87, 3.25, 27.66], [1.86, 5.42, 29.22], [0.02, 2.14, 42.89], [5.02, 2.14, 41.19], [-1.23, 4.31, 38.5], [0.02, 2.14, 36.81], [-2.47, 6.46, 34.18], [-1.21, 4.3, 32.48], [3.77, 4.31, 42.89], [1.27, 4.3, 41.19], [2.53, 6.48, 38.5], [3.78, 4.31, 36.81], [5.02, 2.15, 34.17], [2.54, 6.5, 32.48], [0.02, 6.47, 42.89], [-2.49, 6.47, 41.19], [2.53, 2.14, 38.5], [0.02, 6.48, 36.81], [1.29, 4.33, 34.18], [2.5, 2.14, 32.48]], "largest_force_eV_per_A": 0.013}, "notes_on_the_results": {"warnings": ["The Fermi level has reached r²SCAN's own conduction band, whose carriers hold it back, so the barriers are less sure. The edges are read just behind the relaxed atoms.", "Bi has few states at its Fermi level, which its faces, strain or doping can therefore move, and it's calculated without spin–orbit coupling."]}, "run_times": ["structure search with the learned potential PET-MAD and D3 (66 atoms): 99 s on 16 vCPUs (AMD EPYC).", "r²SCAN+rVV10 potentials and edges of a bulk crystal in our DFT code (3 atoms): 3 s on 16 vCPUs (AMD EPYC).", "HSE06 band edges of a bulk crystal in our DFT code (3 atoms): 6 s on 16 vCPUs (AMD EPYC).", "r²SCAN+rVV10 relaxation of a slab in our DFT code, 3 runs (18 to 66 atoms): 26 to 279 s each on 16 vCPUs (Intel Xeon).", "r²SCAN+rVV10 single point of a slab in our DFT code (66 atoms): 392 s on 60 vCPUs (Intel Xeon).", "r²SCAN+rVV10 single point of a slab in our DFT code, 2 runs (18 to 48 atoms): 79 to 415 s each on 16 vCPUs (Intel Xeon)."]}